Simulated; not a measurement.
{"material": "Fd-3m C(100) on P6₃/mmc MoTe₂(0001)", "family": "junctions of semiconductors and insulators", "design": {"substrate": "MoTe2", "film": "C", "fit": 1}, "method": "One abrupt interface between two stoichiometric slabs in vacuum, at 0 K, with the film strained to the substrate. Indices are on the axes of each space group's standard setting. Each crystal was relaxed beforehand in r²SCAN+rVV10 in VASP. The learned potential PET-MAD ranked its faces and endings, and with D3 chose the arrangement, and but for magnetic metals and some other magnets set the film's thinning and inner displacements and each slab's far face, which DFT holds as they are. r²SCAN+rVV10 in our DFT code (PAW, 480 eV, dipole correction) relaxed up to 6 Å on each side of the interface, and the same atoms of each slab alone, for up to three pairs of endings. The values are those of the pair with the highest work of separation less the cost of its two cuts, which is the potential's less what the bare slabs gain in DFT. A bare slab of diamond, Si, Ge or SiC is then run again, as a single point, from parallel and opposed spins on its atoms that lack a fourth neighbour. If that lowers it by over 0.02 J/m², the joined cell is run from the same start. The bare slab is also started with 2 µB on any atom that has only two neighbours, and relaxed from that. A cell that spin lowers by over 0.005 J/m², and leaves with a force of over 0.3 eV/Å, is relaxed again with it, and each cell's lowest state counts. That is done for the first pair of endings, and for any other that trails it by less than the first's bare slabs gain plus 0.15 J/m², and their ranking then counts each joined cell's gain too. Band edges are those of the unstrained bulk crystals in HSE06, plus any spin–orbit shift, lined up by the atoms' potentials in each slab's middle, and followed to the interface along any field there. The spin–orbit shifts of MoTe₂ are from r²SCAN in VASP.", "check_against_measurements": {"summary": "The valence offsets were compared with published measurements on 103 pairs, whatever face was measured, and the conduction offsets on 40, many of them derived from measured gaps. They were 0.91 and 0.93 eV off (root mean square). Half of the valence offsets were within 0.38 eV, but 19 missed by over 1 eV, and the worst by 3.9 eV. Sorted afterwards, those with a face that is said to be made neutral by a partly filled plane, or with a warning of a field, did no better than predicting no change, and those with a gap of over 6 eV were about 1.2 eV off. The work and the dipole are unchecked. About a fifth of the library was added after this comparison: most of its magnets, ordered alloys and semimetals, every crystal of over 24 atoms, and those with Pr, Nd or a noble gas.", "properties": {"valence offset": {"bar": "missed, with a mean error in a change of 0.92 eV, against a bar of 0.35 and 1.76 for predicting no change", "least_change_taken_as_resolved": "0.95 eV"}, "conduction offset": {"bar": "missed, with a mean error in a change of 0.70 eV, against a bar of 0.35 and 1.42 for predicting no change", "least_change_taken_as_resolved": "0.95 eV"}}}, "known_limit": "Our DFT code often warns that a k-mesh, which is shifted off Γ, lacks the crystal's symmetry. For 107 bulk crystals with that warning, the HSE06 gaps were within 0.1 eV of VASP's. Its effect on the slabs is untested.", "warnings": ["Nothing tests how far the two crystals would react in time, or whether this interface could be grown. Other faces, endings or oxygen contents can give very different values."], "caution": "Some of these results are doubtful; see the notes after them.", "substrate": {"formula": "MoTe2", "space_group": "P6_3/mmc", "lattice_lengths_A": [3.546, 3.546, 14.239], "face": "(0001)", "cells_in_the_ending": 1, "outer_planes_before_relaxing": "Te, Mo at 1.8 Å", "on_the_relaxed_bare_face": "each element's outermost atom lies at a depth of 0.0 Å for Te and 1.8 Å for Mo", "hse06_gap_eV": 1.19, "r2scan_rvv10_gap_without_spin_orbit_coupling_eV": 0.9, "spin_orbit_coupling_included": true, "bare_ionisation_energy_eV": 5.14, "bare_electron_affinity_eV": 3.94}, "film": {"formula": "C", "space_group": "Fd-3m", "lattice_lengths_A": [3.559, 3.559, 3.559], "face": "(100)", "cells_in_the_ending": 1, "outer_planes_before_relaxing": "C, C at 0.9 Å, C at 1.8 Å, C at 2.7 Å", "note": "The lattice lengths are the unstrained crystal's, and the bare levels the strained film's.", "hse06_gap_eV": 5.3, "r2scan_rvv10_gap_without_spin_orbit_coupling_eV": 4.34, "spin_orbit_coupling_included": false, "bare_ionisation_energy_eV": 6.57, "bare_electron_affinity_eV": 1.27}, "fit": "5 cells of C(100) on 3 of MoTe₂(0001), with [001] along [11-20], in 32.7 Å² and 126 atoms; the film is strained by +3.5% and −0.4% in the plane and −0.2% along its normal", "values": {"valence_offset_eV": -0.85, "conduction_offset_eV": 3.26, "work_of_separation_J_per_m2": null, "shortest_distance_across_A": 2.35, "interface_dipole_eV": 0.58, "alignment": "straddling (type I), with the lower conduction edge in MoTe₂ and the higher valence edge in MoTe₂"}, "standard_errors": {}, "definitions": {"valence_offset_eV": "The film's valence edge less the substrate's.", "conduction_offset_eV": "The film's conduction edge less the substrate's.", "work_of_separation_J_per_m2": "The energy to part the interface into two relaxed slabs, with the film still strained.", "shortest_distance_across_A": "The shortest distance between an atom of the substrate and one of the film.", "interface_dipole_eV": "How far joining raises the film's levels against the substrate's, from where a common vacuum level puts them."}, "search": ["MoTe₂ ends, before relaxing and in one cell of its face, in Te, Mo at 1.8 Å", "C ends, before relaxing and in one cell of its face, in C, C at 0.9 Å, C at 1.8 Å, C at 2.7 Å", "the far face of C, away from the interface, is capped with hydrogen, which the count of atoms includes"], "other_endings": [], "bonding": "shortest distance across 2.35 Å (C–Te, the film's atom first); contacts within 1.17 times their covalent radii and 0.7 Å of both atoms' shortest: C–Te 15.3 per nm² at 2.35–2.50 Å", "structure": {"cell_A": [[3.546, 0.0, 0.0], [-1.773, 9.212, 0.0], [0.0, 0.0, 56.0]], "symbols": "Te Mo Te Te Mo Te Te Mo Te Te Mo Te Te Mo Te Te Mo Te Te Mo Te Te Mo Te Te Mo Te Te Mo Te Te Mo Te Te Mo Te C C C C C C C C C C C C C C C C H H C C C C C C C C C C C C C C C C H H C C C C C C C C C C C C C C C C H H C C C C C C C C C C C C C C C C H H C C C C C C C C C C C C C C C C H H", "substrate_atoms": 36, "positions_from_the_learned_potential_A": [[1.77, 1.02, 7.21], [-0.01, 2.05, 9.0], [1.77, 1.02, 10.79], [0.0, 2.05, 14.27], [1.77, 1.02, 16.07], [0.0, 2.05, 17.86], [1.77, 1.02, 21.39], [0.0, 2.05, 23.19], [1.77, 1.02, 24.98], [-0.04, 1.97, 28.49], [1.74, 0.96, 30.32], [-0.02, 1.99, 32.1], [-0.0, 4.09, 7.21], [1.77, 5.12, 9.0], [-0.01, 4.09, 10.79], [1.77, 5.12, 14.27], [0.0, 4.09, 16.07], [1.77, 5.12, 17.86], [0.0, 4.09, 21.39], [1.77, 5.12, 23.19], [0.0, 4.09, 24.98], [1.74, 5.09, 28.44], [-0.03, 4.03, 30.22], [1.74, 5.04, 31.99], [1.77, 7.17, 7.21], [-0.01, 8.19, 9.0], [1.77, 7.16, 10.79], [0.0, 8.19, 14.27], [1.77, 7.17, 16.07], [0.0, 8.19, 17.86], [1.77, 7.17, 21.39], [0.0, 8.19, 23.19], [1.77, 7.17, 24.98], [-0.05, 8.15, 28.5], [1.72, 7.14, 30.29], [-0.03, 8.16, 32.14], [1.89, 3.13, 47.79], [0.9, 3.95, 46.95], [1.79, 4.87, 46.06], [2.68, 3.95, 45.18], [1.79, 3.03, 44.29], [0.9, 3.95, 43.41], [1.79, 4.87, 42.52], [2.68, 3.95, 41.63], [1.79, 3.03, 40.74], [0.9, 3.95, 39.86], [1.79, 4.87, 38.97], [2.67, 3.95, 38.1], [1.81, 3.04, 37.19], [0.85, 4.03, 36.33], [1.79, 4.88, 35.4], [2.31, 3.57, 34.72], [1.56, 2.87, 48.79], [2.65, 3.79, 48.06], [1.89, 6.82, 47.79], [0.9, 7.63, 46.95], [1.79, 8.56, 46.06], [-0.87, 7.64, 45.18], [1.79, 6.72, 44.29], [0.9, 7.64, 43.41], [1.79, 8.56, 42.52], [-0.87, 7.64, 41.63], [1.79, 6.72, 40.74], [0.9, 7.64, 39.86], [1.79, 8.56, 38.97], [-0.89, 7.64, 38.07], [1.77, 6.71, 37.19], [0.8, 7.68, 36.33], [1.69, 8.52, 35.32], [-1.3, 7.19, 34.72], [1.56, 6.55, 48.79], [-0.9, 7.48, 48.06], [0.12, 4.98, 47.79], [-0.87, 5.79, 46.95], [0.02, 6.72, 46.06], [0.9, 5.8, 45.18], [0.02, 4.88, 44.29], [-0.87, 5.8, 43.41], [0.02, 6.72, 42.52], [0.9, 5.8, 41.63], [0.02, 4.87, 40.74], [-0.87, 5.8, 39.86], [0.02, 6.72, 38.97], [0.9, 5.8, 38.1], [0.02, 4.88, 37.24], [-0.82, 5.72, 36.33], [-0.02, 6.7, 35.41], [1.26, 6.18, 34.72], [-0.22, 4.71, 48.79], [0.87, 5.63, 48.06], [0.12, 1.29, 47.79], [2.67, 2.11, 46.95], [0.02, 3.03, 46.06], [0.9, 2.11, 45.18], [0.02, 1.19, 44.29], [2.68, 2.11, 43.41], [0.02, 3.03, 42.52], [0.9, 2.11, 41.63], [0.02, 1.19, 40.74], [2.68, 2.11, 39.86], [0.02, 3.03, 38.97], [0.92, 2.11, 38.07], [0.04, 1.17, 37.18], [2.78, 2.07, 36.33], [0.05, 3.05, 35.41], [1.33, 2.55, 34.72], [3.33, 1.03, 48.79], [0.87, 1.95, 48.06], [0.12, 8.66, 47.79], [0.9, 0.26, 46.95], [1.79, 1.19, 46.06], [2.68, 0.27, 45.18], [0.02, 8.56, 44.29], [0.9, 0.27, 43.41], [1.79, 1.19, 42.52], [2.68, 0.27, 41.63], [0.02, 8.56, 40.74], [0.9, 0.27, 39.86], [1.79, 1.19, 38.97], [2.68, 0.27, 38.08], [-0.01, 8.58, 37.18], [0.91, 0.27, 36.24], [1.89, 1.22, 35.31], [2.73, 0.3, 34.49], [-0.22, 8.4, 48.79], [2.65, 0.11, 48.06]], "relaxed_positions_A": [[1.77, 1.02, 7.21], [-0.01, 2.05, 9.0], [1.77, 1.02, 10.79], [0.0, 2.05, 14.27], [1.77, 1.02, 16.07], [0.0, 2.05, 17.86], [1.77, 1.02, 21.39], [0.0, 2.05, 23.19], [1.77, 1.02, 24.98], [0.01, 1.92, 28.57], [1.79, 0.88, 30.35], [0.11, 1.83, 32.19], [-0.0, 4.09, 7.21], [1.77, 5.12, 9.0], [-0.01, 4.09, 10.79], [1.77, 5.12, 14.27], [0.0, 4.09, 16.07], [1.77, 5.12, 17.86], [0.0, 4.09, 21.39], [1.77, 5.12, 23.19], [0.0, 4.09, 24.98], [1.82, 5.0, 28.6], [0.09, 3.94, 30.38], [1.8, 5.0, 32.09], [1.77, 7.17, 7.21], [-0.01, 8.19, 9.0], [1.77, 7.16, 10.79], [0.0, 8.19, 14.27], [1.77, 7.17, 16.07], [0.0, 8.19, 17.86], [1.77, 7.17, 21.39], [0.0, 8.19, 23.19], [1.77, 7.17, 24.98], [-0.07, 8.07, 28.57], [1.68, 7.09, 30.36], [-0.11, 8.12, 32.24], [1.89, 3.17, 47.32], [0.9, 3.98, 46.49], [1.79, 4.91, 45.59], [2.68, 3.99, 44.71], [1.79, 3.07, 43.82], [0.9, 3.99, 42.94], [1.79, 4.91, 42.05], [2.68, 3.99, 41.16], [1.79, 3.06, 40.28], [0.9, 3.99, 39.39], [1.79, 4.91, 38.5], [2.67, 3.98, 37.62], [1.79, 3.07, 36.72], [0.85, 4.05, 35.86], [1.79, 4.92, 34.97], [2.32, 3.69, 34.16], [1.56, 2.9, 48.32], [2.65, 3.82, 47.6], [1.89, 6.85, 47.32], [0.9, 7.67, 46.49], [1.79, 8.59, 45.59], [-0.87, 7.67, 44.71], [1.79, 6.75, 43.82], [0.9, 7.67, 42.94], [1.79, 8.59, 42.05], [-0.87, 7.67, 41.16], [1.79, 6.75, 40.28], [0.9, 7.67, 39.39], [1.79, 8.59, 38.5], [-0.88, 7.68, 37.61], [1.79, 6.75, 36.72], [0.85, 7.69, 35.85], [1.74, 8.56, 34.89], [-1.18, 7.3, 34.18], [1.56, 6.59, 48.32], [-0.9, 7.51, 47.6], [0.12, 5.01, 47.32], [-0.87, 5.82, 46.49], [0.02, 6.75, 45.59], [0.9, 5.83, 44.71], [0.02, 4.91, 43.82], [-0.87, 5.83, 42.94], [0.02, 6.75, 42.05], [0.9, 5.83, 41.16], [0.02, 4.91, 40.28], [-0.87, 5.83, 39.39], [0.02, 6.75, 38.5], [0.91, 5.83, 37.63], [0.02, 4.91, 36.78], [-0.81, 5.77, 35.87], [0.02, 6.72, 34.95], [1.26, 6.14, 34.17], [-0.22, 4.74, 48.32], [0.87, 5.67, 47.6], [0.12, 1.32, 47.32], [2.67, 2.14, 46.49], [0.02, 3.06, 45.59], [0.9, 2.14, 44.71], [0.02, 1.22, 43.82], [2.68, 2.14, 42.94], [0.02, 3.06, 42.05], [0.9, 2.14, 41.16], [0.02, 1.22, 40.28], [2.68, 2.14, 39.39], [0.02, 3.06, 38.5], [0.91, 2.14, 37.6], [0.03, 1.21, 36.71], [2.73, 2.12, 35.83], [0.01, 3.1, 34.93], [1.22, 2.53, 34.15], [3.33, 1.06, 48.32], [0.87, 1.98, 47.6], [0.12, 8.69, 47.32], [0.9, 0.3, 46.49], [1.79, 1.22, 45.59], [2.68, 0.3, 44.71], [0.02, 8.59, 43.82], [0.9, 0.3, 42.94], [1.79, 1.22, 42.05], [2.68, 0.3, 41.16], [0.02, 8.59, 40.28], [0.9, 0.3, 39.39], [1.79, 1.22, 38.5], [2.67, 0.3, 37.6], [0.0, 8.61, 36.71], [0.9, 0.3, 35.77], [1.85, 1.25, 34.86], [2.7, 0.29, 33.99], [-0.22, 8.43, 48.32], [2.65, 0.14, 47.6]], "largest_force_eV_per_A": 0.067}, "spins_of_the_dangling_bonds": ["from a start with 2 µB on any atom with only two neighbours, and in our DFT code's spheres, the 5 atoms with dangling bonds on C's joining face keep 0.06 to 0.64 µB, of both signs, when it's bare, and next to none in the joined cell, which started with parallel spins", "spin on the dangling bonds of its joining face lowers C's bare slab by 0.15 J/m², once it's relaxed again", "starting the dangling bonds with spin lowers the joined cell by next to nothing"], "notes_on_the_results": {"warnings": ["Alone, the slab of C has states deep in its gap, as a face that isn't fully reconstructed does. Its bare levels, the dipole and the work may therefore be far from a real surface's, and so may the line-up where the crystals hardly bond.", "The dangling bonds' spins were started only in the collinear ways that the method names, on structures that were found without them. r²SCAN often favours magnetism too much, and the real face may have none.", "The bare face of C has an atom with only two neighbours. Such an atom's two spins can lie parallel or paired at nearly the same energy, with quite different levels."], "why_null": "Values of work_of_separation_J_per_m2 that aren't known to be sound are left out."}, "run_times": ["structure search with the learned potential PET-MAD and D3 (126 atoms): 400 s on 16 vCPUs (Intel Xeon).", "r²SCAN+rVV10 potentials and edges of a bulk crystal in our DFT code, 2 runs (2 to 6 atoms): 4 to 7 s each on 16 vCPUs (AMD EPYC).", "HSE06 band edges of a bulk crystal in our DFT code, 2 runs (2 to 6 atoms): 4 to 31 s each on 16 vCPUs (AMD EPYC, Intel Xeon).", "r²SCAN+rVV10 relaxation of a slab in our DFT code, 4 runs (36 to 126 atoms): 26 to 1,289 s each on 16 vCPUs (AMD EPYC, Intel Xeon).", "r²SCAN+rVV10 single point of a slab in our DFT code, 3 runs (36 to 126 atoms): 13 to 209 s each on 16 vCPUs (AMD EPYC, Intel Xeon).", "r²SCAN+rVV10 single point of a slab, from further starts of its spins, in our DFT code, 6 runs (90 to 126 atoms): 39 to 210 s each on 16 vCPUs (AMD EPYC, Intel Xeon).", "r²SCAN+rVV10 relaxation of a slab, from further starts of its spins, in our DFT code, 3 runs (90 atoms): 267 to 386 s each on 16 vCPUs (AMD EPYC, Intel Xeon).", "HSE06 band edges of MoTe₂, at listed points and over the zone, in our DFT code (6 atoms): 16 s on 16 vCPUs (AMD EPYC).", "HSE06 band edges of C, at listed points and over the zone, in our DFT code (2 atoms): 6 s on 16 vCPUs (AMD EPYC)."]}